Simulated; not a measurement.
{"material": "Fd-3m Ge(110) on F-43m TiCoSb(110)", "family": "junctions of semiconductors and insulators", "design": {"substrate": "TiCoSb", "film": "Ge", "fit": 1}, "method": "One abrupt interface between two stoichiometric slabs in vacuum, at 0 K, with the film strained to the substrate. Indices are on the axes of each space group's standard setting. Each crystal was relaxed beforehand in r²SCAN+rVV10 in VASP. The learned potential PET-MAD ranked its faces and endings, and with D3 chose the arrangement, and but for magnetic metals and some other magnets set the film's thinning and inner displacements and each slab's far face, which DFT holds as they are. r²SCAN+rVV10 in our DFT code (PAW, 480 eV, dipole correction) relaxed up to 6 Å on each side of the interface, and the same atoms of each slab alone, for up to three pairs of endings. The values are those of the pair with the highest work of separation less the cost of its two cuts, which is the potential's less what the bare slabs gain in DFT. Band edges are those of the unstrained bulk crystals in HSE06, plus any spin–orbit shift from r²SCAN in VASP, lined up by the atoms' potentials in each slab's middle, and followed to the interface along any field there.", "check_against_measurements": {"summary": "The valence offsets were compared with published measurements on 103 pairs, whatever face was measured, and the conduction offsets on 40, many of them derived from measured gaps. They were 0.91 and 0.93 eV off (root mean square). Half of the valence offsets were within 0.38 eV, but 19 missed by over 1 eV, and the worst by 3.9 eV. Sorted afterwards, those with a face that is said to be made neutral by a partly filled plane, or with a warning of a field, did no better than predicting no change, and those with a gap of over 6 eV were about 1.2 eV off. The work and the dipole are unchecked. About a fifth of the library was added after this comparison: most of its magnets, ordered alloys and semimetals, every crystal of over 24 atoms, and those with Pr, Nd or a noble gas.", "properties": {"valence offset": {"bar": "missed, with a mean error in a change of 0.92 eV, against a bar of 0.35 and 1.76 for predicting no change", "least_change_taken_as_resolved": "0.95 eV"}, "conduction offset": {"bar": "missed, with a mean error in a change of 0.70 eV, against a bar of 0.35 and 1.42 for predicting no change", "least_change_taken_as_resolved": "0.95 eV"}}}, "known_limit": "Our DFT code often warns that a k-mesh, which is shifted off Γ, lacks the crystal's symmetry. For 107 bulk crystals with that warning, the HSE06 gaps were within 0.1 eV of VASP's. Its effect on the slabs is untested.", "warnings": ["Nothing tests how far the two crystals would react in time, or whether this interface could be grown. Other faces, endings or oxygen contents can give very different values."], "caution": "Some of these results are doubtful; see the notes after them.", "substrate": {"formula": "TiCoSb", "space_group": "F-43m", "lattice_lengths_A": [5.84, 5.84, 5.84], "face": "(110)", "cells_in_the_ending": 1, "outer_planes_before_relaxing": "TiCoSb, TiCoSb at 2.1 Å", "on_the_relaxed_bare_face": "each element's outermost atom lies at a depth of 0.0 Å for Sb, 0.4 Å for Ti and 0.4 Å for Co", "hse06_gap_eV": 1.4, "r2scan_rvv10_gap_without_spin_orbit_coupling_eV": 1.21, "spin_orbit_coupling_included": true, "bare_ionisation_energy_eV": 4.84, "bare_electron_affinity_eV": 3.44}, "film": {"formula": "Ge", "space_group": "Fd-3m", "lattice_lengths_A": [5.658, 5.658, 5.658], "face": "(110)", "cells_in_the_ending": 1, "outer_planes_before_relaxing": "Ge₂, Ge₂ at 2.0 Å", "note": "The lattice lengths are the unstrained crystal's, and the bare levels the strained film's.", "hse06_gap_eV": 0.67, "r2scan_rvv10_gap_without_spin_orbit_coupling_eV": 0.44, "spin_orbit_coupling_included": true, "bare_ionisation_energy_eV": 4.83, "bare_electron_affinity_eV": 4.16}, "fit": "1 cell of Ge(110) on 1 of TiCoSb(110), with [1-10] along [1-10], in 24.1 Å² and 57 atoms; the film is strained by +3.2% and +3.2% in the plane and −1.6% along its normal", "values": {"valence_offset_eV": 0.39, "conduction_offset_eV": -0.34, "work_of_separation_J_per_m2": 2.9, "shortest_distance_across_A": 2.32, "interface_dipole_eV": 0.38, "alignment": "straddling (type I), with the lower conduction edge in Ge and the higher valence edge in Ge"}, "standard_errors": {}, "definitions": {"valence_offset_eV": "The film's valence edge less the substrate's.", "conduction_offset_eV": "The film's conduction edge less the substrate's.", "work_of_separation_J_per_m2": "The energy to part the interface into two relaxed slabs, with the film still strained.", "shortest_distance_across_A": "The shortest distance between an atom of the substrate and one of the film.", "interface_dipole_eV": "How far joining raises the film's levels against the substrate's, from where a common vacuum level puts them."}, "search": ["the learned potential PET-MAD, with D3's dispersion, relaxed 32 placings, and has a work of separation of 2.99 J/m² for this one", "TiCoSb ends, before relaxing and in one cell of its face, in TiCoSb, TiCoSb at 2.1 Å", "Ge ends, before relaxing and in one cell of its face, in Ge₂, Ge₂ at 2.0 Å", "the far face of Ge, away from the interface, is capped with hydrogen, which the count of atoms includes"], "other_endings": [], "bonding": "shortest distance across 2.32 Å (Ge–Co, the film's atom first); contacts within 1.17 times their covalent radii and 0.7 Å of both atoms' shortest: Ge–Co 4.1 per nm² at 2.32 Å, Ge–Ti 12.4 per nm² at 2.61–2.85 Å, Ge–Sb 4.1 per nm² at 2.74 Å", "structure": {"cell_A": [[4.129, 0.0, 0.0], [0.0, 5.84, 0.0], [0.0, 0.0, 57.6]], "symbols": "Ti Co Sb Ti Co Sb Ti Co Sb Ti Co Sb Ti Co Sb Ti Co Sb Ti Co Sb Ti Co Sb Ti Co Sb Ti Co Sb Ti Co Sb Ge Ge Ge Ge Ge Ge Ge Ge Ge Ge Ge Ge Ge Ge Ge Ge Ge Ge Ge Ge Ge Ge H H", "substrate_atoms": 33, "positions_from_the_learned_potential_A": [[4.13, 5.75, 7.23], [2.06, 4.3, 7.26], [4.13, 2.81, 6.91], [2.07, 2.92, 9.07], [4.13, 1.41, 9.14], [2.06, 5.84, 9.19], [0.0, 5.83, 11.22], [2.06, 4.37, 11.23], [4.13, 2.91, 11.18], [2.06, 2.92, 13.25], [0.0, 1.46, 13.25], [2.06, 0.0, 13.25], [0.0, 0.0, 15.32], [2.06, 4.38, 15.32], [0.0, 2.92, 15.32], [2.06, 2.92, 17.38], [0.0, 1.46, 17.38], [2.06, 0.0, 17.38], [0.0, 0.0, 19.45], [2.06, 4.38, 19.45], [0.0, 2.92, 19.45], [2.06, 2.92, 21.51], [0.0, 1.46, 21.51], [2.06, 0.0, 21.51], [0.0, 5.83, 23.56], [2.06, 4.37, 23.54], [4.13, 2.91, 23.57], [2.07, 2.91, 25.63], [4.13, 1.44, 25.63], [2.06, 5.84, 25.59], [0.0, 5.76, 27.62], [2.06, 4.41, 27.6], [0.0, 2.91, 27.7], [2.06, 5.69, 49.39], [4.13, 1.21, 49.39], [4.13, 2.74, 47.48], [2.06, 4.15, 47.48], [2.06, 5.65, 45.51], [4.13, 1.24, 45.51], [4.12, 2.73, 43.54], [2.06, 4.16, 43.54], [2.06, 5.65, 41.57], [4.12, 1.24, 41.57], [4.12, 2.73, 39.6], [2.06, 4.16, 39.6], [2.06, 5.65, 37.64], [4.12, 1.24, 37.64], [4.12, 2.73, 35.67], [2.06, 4.16, 35.67], [2.06, 5.64, 33.69], [4.13, 1.23, 33.71], [0.0, 2.77, 31.78], [2.07, 4.19, 31.69], [2.07, 5.54, 29.62], [0.0, 1.25, 29.87], [2.07, 4.85, 50.68], [4.12, 2.04, 50.69]], "relaxed_positions_A": [[4.13, 5.75, 7.23], [2.06, 4.3, 7.26], [4.13, 2.81, 6.91], [2.07, 2.92, 9.07], [4.13, 1.41, 9.14], [2.06, 5.84, 9.19], [0.0, 5.83, 11.22], [2.06, 4.37, 11.23], [4.13, 2.91, 11.18], [2.06, 2.92, 13.25], [0.0, 1.46, 13.25], [2.06, 0.0, 13.25], [0.0, 0.0, 15.32], [2.06, 4.38, 15.32], [0.0, 2.92, 15.32], [2.06, 2.92, 17.38], [0.0, 1.46, 17.38], [2.06, 0.0, 17.38], [0.0, 0.0, 19.45], [2.06, 4.38, 19.45], [0.0, 2.92, 19.45], [2.06, 2.92, 21.51], [0.0, 1.46, 21.51], [2.06, 0.0, 21.51], [-0.0, 5.83, 23.56], [2.06, 4.37, 23.56], [4.13, 2.91, 23.59], [2.06, 2.91, 25.66], [4.13, 1.44, 25.66], [2.06, 5.84, 25.6], [-0.0, 5.78, 27.67], [2.06, 4.41, 27.62], [-0.0, 2.92, 27.72], [2.07, 5.74, 49.43], [4.13, 1.25, 49.43], [4.13, 2.79, 47.52], [2.07, 4.2, 47.52], [2.07, 5.7, 45.55], [4.13, 1.29, 45.55], [4.13, 2.78, 43.58], [2.06, 4.21, 43.58], [2.06, 5.7, 41.61], [4.13, 1.29, 41.61], [4.13, 2.78, 39.64], [2.06, 4.21, 39.64], [2.06, 5.7, 37.67], [4.13, 1.29, 37.67], [4.13, 2.78, 35.7], [2.06, 4.21, 35.7], [2.06, 5.69, 33.72], [4.13, 1.28, 33.74], [-0.0, 2.82, 31.81], [2.06, 4.24, 31.7], [2.06, 5.57, 29.62], [-0.0, 1.27, 29.92], [2.07, 4.9, 50.72], [4.13, 2.09, 50.72]], "largest_force_eV_per_A": 0.012}, "notes_on_the_results": {"warnings": ["Alone, the slab of TiCoSb has states deep in its gap, as a face that isn't fully reconstructed does. Its bare levels, the dipole and the work may therefore be far from a real surface's, and so may the line-up where the crystals hardly bond."]}, "run_times": ["structure search with the learned potential PET-MAD and D3 (57 atoms): 107 s on 16 vCPUs (AMD EPYC).", "r²SCAN+rVV10 potentials and edges of a bulk crystal in our DFT code, 2 runs (2 to 3 atoms): 3 to 10 s each on 16 vCPUs (AMD EPYC, Intel Xeon).", "HSE06 band edges of a bulk crystal in our DFT code, 2 runs (2 to 3 atoms): 4 to 9 s each on 16 vCPUs (AMD EPYC).", "r²SCAN+rVV10 relaxation of a slab in our DFT code, 3 runs (24 to 57 atoms): 39 to 215 s each on 16 vCPUs (AMD EPYC).", "r²SCAN+rVV10 single point of a slab in our DFT code, 3 runs (24 to 57 atoms): 13 to 100 s each on 16 vCPUs (AMD EPYC, Intel Xeon)."]}